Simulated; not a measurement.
{"title": "Ordered monolayers of R–PO(OH)₂ (R = octyl) on bare tetragonal W₂N(001), of the β-Mo₂N type", "method": "Plane-wave PAW DFT in VASP 6.6.1, at 0 K with no vibrations. rev-vdW-DF2 relaxed the structures, and r²SCAN+rVV10, optB88-vdW and BEEF-vdW are single points on those. The three vdW-DFs use VASP's recommended PAW datasets at 500 eV, and r²SCAN+rVV10 harder ones at 600 eV. The single points have real-space projectors, a dipole correction and on a metal a finer mesh of k-points than the relaxations. Smearing is Gaussian, of 0.15 eV on a metal and otherwise 0.03, and energies are extrapolated to none. At each density, rigid molecules with extended chains were packed from random starts, the learned potential PET-MAD-S with D3 relaxed and varied the best of those, and DFT relaxed the lowest few. The free molecule is the lowest of up to four conformers, with its chain extended. A second search on the potential began from the lowest arrangements of the heads and their protons that it had found with ethyl tails.", "known_errors": "This kind of calculation missed our marks against measured monolayers, each of which was compared at its measured density, or else at the one with the lowest energy per molecule. For 33 layers the change of work function was off by 0.5 to 0.6 eV (69 to 87%, by the functional), mostly too negative, which is about as poor as guessing one value. Only 8 of those were measured from a clean face, and there rev-vdW-DF2 was off by 0.4 eV (56%). The tilts of 22 were off by 23° (109%), mostly too large. The thicknesses of 13 were off by 18%, and the densities of 18 by 19%, both mostly too small. The energies are unchecked. A second, harder search of 55 random layers found a packing over 0.1 eV lower for 3 of them, by up to 0.3 eV (16%). It moved their changes of work function, which depend strongly on the packing, by about 0.14 eV (12%) on average, and by up to 1.6 eV. Finer k-points moved 16 layers' energies by at most 0.02 eV (0.3% on average). The layer is a perfect crystal with at most three molecules in its cell, on a flat face. So small a cell can space the heads unevenly, which overstates a layer's crowding. A real layer has disordered chains, domains and pinholes, and may rebuild the face, as thiolates do on Cu, Ag and Au by binding adatoms. The search started from the stated form of the head, with acidic protons free to move, so another form may be lower. No barrier to forming the layer, or to its falling apart, was calculated. The energies leave out the entropy that a gas loses on binding, and any solvent, so they don't by themselves say which density forms. ", "face": {"name": "bare tetragonal W₂N(001), of the β-Mo₂N type", "made": "The slab was cut from the bulk crystal, with 4 atomic layers. The lowest 2 are held at the bulk's places. The best arrangements from annealing with the learned potential PET-MAD-S were at most 0.01 eV lower in DFT. It keeps the lattice constants of r²SCAN+rVV10, and was relaxed again in each layer's own cell.", "caveat": "This ordered crystal is a model of the cubic phase, whose N atoms are disordered.", "known_error": "The values are for the face as it was prepared, unless a doubt says otherwise. "}, "molecule": {"formula": "C₈H₁₉O₃P", "smiles": "OP(=O)(O)CCCCCCCC", "R": "octyl"}, "equation": "R–PO(OH)₂ → RPO₃H* + ½ H₂", "notation": "* marks what is on the face, and a negative energy is downhill from the clean face and the gas. A tilt is from the face's normal, and the thickness runs from the clean face's highest atom to each molecule's highest, both other than H, and is averaged over the cell's molecules. The change of work function is that of the vacuum level over the face, against that under the slab.", "layers": [{"molecules_per_nm²": 3.64, "area_per_molecule_Å²": 27.5, "molecules_in_the_cell": 2, "k_points": "5×7", "energy_of_the_equation_per_molecule_eV": {"rev-vdW-DF2": -4.05, "r²SCAN+rVV10": -4.38, "optB88-vdW": -4.39, "BEEF-vdW": -3.52}, "energy_per_area_in_rev-vdW-DF2_eV_per_nm²": -14.8, "work_function_of_the_clean_slab_eV": {"rev-vdW-DF2": 4.23, "r²SCAN+rVV10": 3.92, "optB88-vdW": 4.24, "BEEF-vdW": 4.18}, "tilt_of_each_tail_degrees": [45, 48], "thickness_Å": 10.0, "gauche_bonds_within_the_cell's_tails": 0, "each_molecule's_bonds_to_the_face_Å": ["O–W 2.12, O–W 2.21", "O–W 2.19, O–W 2.20, O–W 2.29"], "packings_relaxed_with_the_potential": 236, "DFT's_other_packings_above_it_eV_per_molecule": [0.17, 0.18, 0.39]}], "structure_of_one_layer": {"molecules_per_nm²": 3.64, "cell_Å": [[-3.026, 9.077, 0.0], [-6.051, 0.0, 0.0], [0.0, 0.0, 42.0]], "atoms_Å": ["W -6.05 3.03 1.00 held", "N -1.51 1.51 1.14 held", "W 0.00 0.00 1.29 held", "W -4.54 1.51 2.96 held", "N -3.03 0.00 3.10 held", "W -7.56 7.56 3.25 held", "W -0.01 0.01 5.15", "N -4.55 7.57 5.06", "W -3.04 6.04 5.35", "W -7.52 7.58 6.95", "N -6.02 6.05 7.30", "W -4.44 7.50 7.15", "W -3.03 -0.00 1.00 held", "N -7.56 7.56 1.14 held", "W -6.05 6.05 1.29 held", "W -4.54 7.56 2.96 held", "N -3.03 6.05 3.10 held", "W -4.54 4.54 3.25 held", "W -6.04 6.04 5.12", "N -1.50 4.52 5.07", "W -6.06 3.02 5.38", "W -4.60 4.51 6.98", "N -3.04 3.07 7.34", "W -1.59 4.63 7.14", "W -3.03 6.05 1.00 held", "N -4.54 4.54 1.14 held", "W -3.03 3.03 1.29 held", "W -1.51 4.54 2.96 held", "N -6.05 3.03 3.10 held", "W -1.51 1.51 3.25 held", "W -3.02 3.02 5.16", "N -4.54 1.51 5.07", "W -2.98 0.03 5.37", "W -1.51 1.52 7.06", "N 0.02 0.02 7.29", "W -4.48 1.50 7.16", "O -1.64 1.44 9.18", "P -2.90 1.59 10.02", "O -4.21 1.10 9.32", "O -3.08 3.07 10.54", "C -2.68 0.65 11.53", "C -1.32 0.89 12.19", "C -1.19 0.13 13.52", "C 0.24 0.11 14.08", "C 0.35 -0.69 15.37", "C 1.79 -0.90 15.84", "C 1.91 -1.72 17.12", "C 3.35 -1.94 17.57", "H -2.74 3.82 9.95", "H -2.78 -0.42 11.25", "H -3.52 0.90 12.22", "H -1.17 1.97 12.37", "H -0.53 0.59 11.49", "H -1.53 -0.91 13.37", "H -1.88 0.57 14.27", "H 0.60 1.14 14.24", "H 0.91 -0.33 13.32", "H -0.23 -0.19 16.17", "H -0.12 -1.68 15.23", "H 2.37 -1.40 15.03", "H 2.28 0.08 15.99", "H 1.41 -2.70 16.97", "H 1.34 -1.22 17.93", "H 3.41 -2.55 18.48", "H 3.85 -0.98 17.77", "H 3.93 -2.45 16.78", "O -2.19 5.18 9.18", "P -2.68 6.55 9.70", "O -4.05 7.08 9.26", "O -1.51 7.59 9.24", "C -2.61 6.39 11.49", "C -1.21 5.96 11.97", "C -1.22 5.20 13.30", "C 0.20 4.81 13.73", "C 0.26 4.05 15.05", "C 1.68 3.69 15.47", "C 1.77 2.96 16.81", "C 3.21 2.62 17.20", "H -1.56 8.61 9.43", "H -3.36 5.61 11.73", "H -2.95 7.32 11.96", "H -0.56 6.85 12.06", "H -0.73 5.32 11.20", "H -1.84 4.29 13.19", "H -1.70 5.81 14.08", "H 0.81 5.73 13.82", "H 0.67 4.21 12.93", "H -0.22 4.65 15.85", "H -0.35 3.12 14.97", "H 2.16 3.07 14.68", "H 2.29 4.62 15.52", "H 1.17 2.03 16.76", "H 1.31 3.58 17.59", "H 3.25 2.07 18.15", "H 3.81 3.53 17.31", "H 3.70 1.99 16.43"]}, "run_times": ["rev-vdW-DF2 relaxation of a molecule in VASP, with the learned potential PET-MAD-S choosing the steps, 4 runs (31 atoms): 406 to 775 s each on 32 vCPUs (AMD EPYC).", "single points of a molecule in VASP, in rev-vdW-DF2, optB88-vdW, BEEF-vdW (31 atoms): 419 s on 32 vCPUs (AMD EPYC).", "single points of a molecule in VASP, in r²SCAN+rVV10 (31 atoms): 472 s on 32 vCPUs (AMD EPYC).", "rev-vdW-DF2 relaxation of a molecule in VASP, with the learned potential PET-MAD-S choosing the steps (2 atoms): 160 s on 8 vCPUs (AMD EPYC).", "single points of a molecule in VASP, in rev-vdW-DF2, optB88-vdW, BEEF-vdW (2 atoms): 206 s on 8 vCPUs (AMD EPYC).", "single points of a molecule in VASP, in r²SCAN+rVV10 (2 atoms): 183 s on 8 vCPUs (AMD EPYC).", "search over packings with the learned potential PET-MAD-S and D3, 6 runs (60 to 96 atoms): 535 to 1,391 s each on 32 vCPUs (AMD EPYC, Intel Xeon).", "rev-vdW-DF2 relaxation in VASP, with the learned potential PET-MAD-S choosing the steps, 5 runs (96 atoms): 4,040 to 10,101 s each on 32 vCPUs (AMD EPYC).", "rev-vdW-DF2 relaxation in VASP, with the learned potential PET-MAD-S choosing the steps, 2 runs (36 atoms): 2,752 to 3,019 s each on 16 vCPUs (AMD EPYC).", "single points in VASP, in rev-vdW-DF2, optB88-vdW, BEEF-vdW (96 atoms): 5,447 s on 32 vCPUs (AMD EPYC).", "single points in VASP, in r²SCAN+rVV10, 2 runs (36 to 96 atoms): 5,518 to 7,024 s each on 32 vCPUs (AMD EPYC).", "single points in VASP, in rev-vdW-DF2, with spin (96 atoms): 2,494 s on 32 vCPUs (AMD EPYC).", "single points in VASP, in rev-vdW-DF2, optB88-vdW, BEEF-vdW (36 atoms): 4,034 s on 16 vCPUs (Intel Xeon)."]}